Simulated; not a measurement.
{"series": "Adsorption of the compounds MCl4 on amorphous SiO₂ with 4.1 F per nm², beyond DFT", "what_changes": "the central atom M", "about": "These values are gathered from the members' own records, and the series may have further members that aren't given here. A pair of members is compared in the methods that have both. The methods disagree on it if two put it in opposite orders, each by more than any stated margin, and it's otherwise too close to tell if one is within that margin. Signs are counted likewise. A percentage is null where the mean size is within the margin. Agreement between methods doesn't show that they're right.", "quantities": [{"quantity": "adsorption energy, in eV", "methods_and_checks": ["Plane-wave PAW DFT, with one adsorbate in a periodic slab's cell. A learned potential proposed the poses, r²SCAN+rVV10 relaxed the best, and the other functionals took its lowest structure, which they relaxed again on metals and left as it was elsewhere, so another form may be lower in them. Each value is for the lowest structure found in which the adsorbate stays whole, counted from the clean slab and the free adsorbate, and is negative for binding. A member that reacted in every start, or in effect in its lowest structure, is missing. Reactions weren't searched for and no barrier was calculated, so a member with no remark on a lower product may be only metastable too. Members can also differ in their cell, as each one's coverage shows, and unlike surfaces in their slab's thickness and in how fully they're ended. The methods beyond DFT are single points on r²SCAN+rVV10's structures. The RPA takes the whole slab and PBEsol's orbitals, and rSE adds renormalised single excitations. A CCSD(T)-corrected value is RPA+rSE's on the slab, or failing that r²SCAN+rVV10's, plus CCSD(T)'s difference from it on a capped cluster."], "members": [{"member": "SiCl4", "note": "0.7 per nm²; no bond to the surface, reaching below the outermost atoms; counted from a metastable form of the clean slab; in r²SCAN+rVV10 its class is unchecked against measurements; in CCSD(T) its class is unchecked against measurements", "CCSD(T)-corrected": -0.43, "RPA+rSE": -0.45, "RPA": -0.34, "r²SCAN+rVV10": -0.5, "rev-vdW-DF2": -0.4, "RPBE-D3": -0.41, "HSE06-D3": -0.6, "ωB97M-V": -0.54}, {"member": "HfCl4", "note": "0.7 per nm²; Hf bonded to the surface's F at 2.71 Å, reaching below the outermost atoms; counted from a metastable form of the clean slab; in r²SCAN+rVV10 its class is unchecked against measurements; in CCSD(T) its class is unchecked against measurements", "CCSD(T)-corrected": -0.54, "RPA+rSE": -0.58, "RPA": -0.42, "r²SCAN+rVV10": -0.62, "rev-vdW-DF2": -0.45, "RPBE-D3": -0.45, "HSE06-D3": -0.75, "ωB97M-V": -0.67}], "agreement": {"margin": 0.05, "all methods": {"on_each_member's_sign": {"agree": 2, "disagree": 0}, "on_each_pair's_order": {"agree": 0, "disagree": 0, "too_close_to_tell": 1}}, "RPA+rSE against CCSD(T)-corrected": {"on_each_member's_sign": {"agree": 2, "disagree": 0}, "on_each_pair's_order": {"agree": 1, "disagree": 0}, "mean_difference": -0.03, "mean_absolute_difference_as_percent_of_the_mean_size": 6.2, "mean_absolute_difference_in_changes_between_members_as_percent_of_their_mean_size": 18.2}, "RPA against CCSD(T)-corrected": {"on_each_member's_sign": {"agree": 2, "disagree": 0}, "on_each_pair's_order": {"agree": 1, "disagree": 0}, "mean_difference": 0.105, "mean_absolute_difference_as_percent_of_the_mean_size": 21.6, "mean_absolute_difference_in_changes_between_members_as_percent_of_their_mean_size": 27.3}, "r²SCAN+rVV10 against CCSD(T)-corrected": {"on_each_member's_sign": {"agree": 2, "disagree": 0}, "on_each_pair's_order": {"agree": 1, "disagree": 0}, "mean_difference": -0.075, "mean_absolute_difference_as_percent_of_the_mean_size": 15.5, "mean_absolute_difference_in_changes_between_members_as_percent_of_their_mean_size": 9.1}, "rev-vdW-DF2 against CCSD(T)-corrected": {"on_each_member's_sign": {"agree": 2, "disagree": 0}, "on_each_pair's_order": {"agree": 0, "disagree": 0, "too_close_to_tell": 1}, "mean_difference": 0.06, "mean_absolute_difference_as_percent_of_the_mean_size": 12.4, "mean_absolute_difference_in_changes_between_members_as_percent_of_their_mean_size": 54.5}, "RPBE-D3 against CCSD(T)-corrected": {"on_each_member's_sign": {"agree": 2, "disagree": 0}, "on_each_pair's_order": {"agree": 0, "disagree": 0, "too_close_to_tell": 1}, "mean_difference": 0.055, "mean_absolute_difference_as_percent_of_the_mean_size": 11.3, "mean_absolute_difference_in_changes_between_members_as_percent_of_their_mean_size": 63.6}, "HSE06-D3 against CCSD(T)-corrected": {"on_each_member's_sign": {"agree": 2, "disagree": 0}, "on_each_pair's_order": {"agree": 1, "disagree": 0}, "mean_difference": -0.19, "mean_absolute_difference_as_percent_of_the_mean_size": 39.2, "mean_absolute_difference_in_changes_between_members_as_percent_of_their_mean_size": 36.4}, "ωB97M-V against CCSD(T)-corrected": {"on_each_member's_sign": {"agree": 2, "disagree": 0}, "on_each_pair's_order": {"agree": 1, "disagree": 0}, "mean_difference": -0.12, "mean_absolute_difference_as_percent_of_the_mean_size": 24.7, "mean_absolute_difference_in_changes_between_members_as_percent_of_their_mean_size": 18.2}}}]}